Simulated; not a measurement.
{"material": "P6/mmm CoSn(10-10) on Cmc2₁ Ca₃Ti₂O₇(100)", "family": "metals on semiconductors and insulators", "design": {"substrate": "Ca3Ti2O7", "film": "CoSn", "fit": 1}, "method": "One abrupt interface between two stoichiometric slabs in vacuum, at 0 K, with the film strained to the substrate. Indices are on the axes of each space group's standard setting. Each crystal was relaxed beforehand in r²SCAN+rVV10 in VASP. The learned potential PET-MAD ranked its faces and endings, and with D3 chose the arrangement, and but for magnetic metals and some other magnets set the film's thinning and inner displacements and each slab's far face, which DFT holds as they are. r²SCAN+rVV10 in our DFT code (PAW, 480 eV, dipole correction) relaxed up to 6 Å on each side of the interface, and the same atoms of each slab alone, for up to three pairs of endings. The values are those of the pair with the highest work of separation less the cost of its two cuts, which is the potential's less what the bare slabs gain in DFT. Band edges are those of the unstrained bulk crystals in HSE06, plus any spin–orbit shift from r²SCAN in VASP, lined up by the atoms' potentials in each slab's middle, and followed to the interface along any field there.", "check_against_measurements": {"summary": "The barriers were compared with published measurements on 249 pairs, whatever face was measured and with a pair's two barriers related by its measured gap, and were 0.45 eV off for electrons and 0.53 for holes (root mean square), with the largest misses on wide gaps. Their differences between two substrates under one metal beat predicting none, though for electrons only narrowly without the gaps of over 5 eV, but those between two metals on one substrate didn't: they were 0.44 eV off against 0.38, though 70% of those measured at 0.2 eV or more had the right sign. The works were compared with those of 62 pairs, mostly from liquid drops on ceramics or glass and then raised by 28% (the median by which the solid metals' calculated surface energies exceed their liquids' measured surface tensions), and were 0.76 J/m² too high on average, most of all on nitrides, SiC and diamond, and their differences were worse than predicting none (1.04 against 0.54 J/m²). The dipole is unchecked. Where two metals' barriers were calculated to differ by 0.65 eV or more, the measured difference was typically a third of that, so a ranking of metals is the calculation's, and may not hold in real contacts. The 25 electron barriers that were calculated at 0.6 eV or less, with 1.5 eV or more for holes, were 0.5 eV too low on average. About a fifth of the library was added after this comparison: most of its magnets, ordered alloys and semimetals, every crystal of over 24 atoms, and those with Pr, Nd or a noble gas. Eleven electron barriers with those metals, seven of them Cr's, were then 0.77 eV off, or 0.43 without Cr on BN, which was 2.2 eV too low. Three more were stopped unfinished.", "properties": {"electron barrier": {"bar": "missed, with an error in a change of substrate of 0.63 eV, against a bar of 0.40 and 1.31 for predicting no change", "least_change_taken_as_resolved": "0.65 eV"}, "hole barrier": {"bar": "missed, with an error in a change of substrate of 0.80 eV, against a bar of 0.40 and 1.71 for predicting no change", "least_change_taken_as_resolved": "0.8 eV"}}, "failed": {"a barrier's change between two metals on one substrate": "an error of 0.44 eV, against a bar of 0.40 and 0.38 for predicting no change", "work of separation": "an error in a change of 1.04 J/m², against a bar of 0.45 and 0.54 for predicting no change"}}, "known_limit": "Against measurements of liquid metals on crystals with a gap, this method's works of separation did worse than predicting no change. They are those of ideal, clean faces, and can be many times the measured ones, above all on diamond, SiC and nitrides. Our DFT code often warns that a k-mesh, which is shifted off Γ, lacks the crystal's symmetry. For 107 bulk crystals with that warning, the HSE06 gaps were within 0.1 eV of VASP's. Its effect on the slabs is untested.", "warnings": ["CoSn is taken to have no magnetic order, and so has no spin here, whether or not r²SCAN would give it a moment.", "Nothing tests how far the two crystals would react in time, or whether this interface could be grown. Other faces, endings or oxygen contents can give very different values."], "substrate": {"formula": "Ca3Ti2O7", "space_group": "Cmc2_1", "lattice_lengths_A": [19.41, 5.4, 5.436], "face": "(100)", "cells_in_the_ending": 1, "outer_planes_before_relaxing": "Ca₂O₂, Ti₂O₂ at 1.8 Å, O₂ at 2.2 Å", "on_the_relaxed_bare_face": "each element's outermost atom lies at a depth of 0.0 Å for O, 0.2 Å for Ca and 1.9 Å for Ti", "hse06_gap_eV": 4.03, "r2scan_rvv10_gap_without_spin_orbit_coupling_eV": 2.87, "spin_orbit_coupling_included": false, "bare_ionisation_energy_eV": 5.39, "bare_electron_affinity_eV": 1.35}, "film": {"formula": "CoSn", "space_group": "P6/mmm", "lattice_lengths_A": [5.231, 5.231, 4.174], "face": "(10-10)", "cells_in_the_ending": 1, "outer_planes_before_relaxing": "CoSn, Sn at 1.5 Å, Co₂ at 2.3 Å", "on_the_relaxed_bare_face": "each element's outermost atom lies at a depth of 0.0 Å for Co and 0.0 Å for Sn", "note": "The lattice lengths are the unstrained crystal's, and the bare levels the strained film's.", "bare_work_function_eV": 4.33}, "fit": "4 cells of CoSn(10-10) on 3 of Ca₃Ti₂O₇(100), with [1-210] along [010], in 88.1 Å² and 216 atoms; the film is strained by +3.2% and −2.3% in the plane and −0.2% along its normal", "values": {"electron_barrier_eV": 0.85, "hole_barrier_eV": 3.18, "work_of_separation_J_per_m2": 1.01, "shortest_distance_across_A": 1.98, "interface_dipole_eV": 2.13}, "standard_errors": {}, "definitions": {"electron_barrier_eV": "The substrate's conduction edge less the Fermi level.", "hole_barrier_eV": "The Fermi level less the substrate's valence edge.", "work_of_separation_J_per_m2": "The energy to part the interface into two relaxed slabs, with the film still strained.", "shortest_distance_across_A": "The shortest distance between an atom of the substrate and one of the film.", "interface_dipole_eV": "How far joining raises the film's levels against the substrate's, from where a common vacuum level puts them."}, "search": ["the learned potential PET-MAD, with D3's dispersion, relaxed 32 placings of 2 pairs of endings, and has a work of separation of 1.20 J/m² for this one", "Ca₃Ti₂O₇ ends, before relaxing and in one cell of its face, in Ca₂O₂, Ti₂O₂ at 1.8 Å, O₂ at 2.2 Å", "CoSn ends, before relaxing and in one cell of its face, in CoSn, Sn at 1.5 Å, Co₂ at 2.3 Å"], "other_endings": ["in the same DFT with CoSn ending in Sn, Co₂ at 0.8 Å, Sn at 1.5 Å, which ranks 0.30 J/m² behind: electron barrier 1.06 eV, hole barrier 2.97 eV, dipole +1.84 eV and work of separation 0.69 J/m², with a bare work function of 4.25 eV for CoSn and Sn–O nearest across (its joined cell's furthest atom, of Sn, moved 0.34 Å)"], "bonding": "shortest distance across 1.98 Å (Co–O, the film's atom first); contacts within 1.17 times their covalent radii and 0.7 Å of both atoms' shortest: Co–O 4.5 per nm² at 1.98–2.00 Å, Sn–Ca 9.1 per nm² at 3.07–3.64 Å", "structure": {"cell_A": [[5.4, 0.0, 0.0], [0.0, 16.307, 0.0], [0.0, 0.0, 44.8]], "symbols": "O O Ca Ca O O Ti Ti O O Ca Ca O O O O Ti Ti O O Ca Ca O O O O Ca Ca O O Ti Ti O O Ca Ca O O O O Ti Ti O O Ca Ca O O O O Ca Ca O O Ti Ti O O Ca Ca O O O O Ti Ti O O Ca Ca O O O O Ca Ca O O Ti Ti O O Ca Ca O O O O Ti Ti O O Ca Ca O O O O Ca Ca O O Ti Ti O O Ca Ca O O O O Ti Ti O O Ca Ca O O O O Ca Ca O O Ti Ti O O Ca Ca O O O O Ti Ti O O Ca Ca O O Sn Co Co Sn Co Sn Sn Co Co Sn Co Sn Sn Co Co Sn Co Sn Sn Co Co Sn Co Sn Sn Co Co Sn Co Sn Sn Co Co Sn Co Sn Sn Co Co Sn Co Sn Sn Co Co Sn Co Sn Sn Co Co Sn Co Sn Sn Co Co Sn Co Sn Sn Co Co Sn Co Sn Sn Co Co Sn Co Sn", "substrate_atoms": 144, "positions_from_the_learned_potential_A": [[1.7, 2.78, 6.67], [3.7, 0.07, 6.67], [1.46, 0.46, 6.88], [3.95, 3.18, 6.88], [0.25, 4.52, 8.29], [5.15, 1.8, 8.29], [1.35, 2.98, 8.52], [4.05, 0.26, 8.53], [2.46, 1.29, 8.83], [2.95, 4.01, 8.83], [4.04, 2.73, 10.49], [1.36, 0.01, 10.49], [4.43, 0.29, 10.47], [0.97, 3.01, 10.47], [2.91, 4.06, 12.1], [2.49, 1.34, 12.1], [4.05, 0.23, 12.39], [1.35, 2.95, 12.39], [5.19, 1.77, 12.63], [0.21, 4.49, 12.63], [4.01, 3.12, 14.1], [1.39, 0.41, 14.1], [3.71, 0.1, 14.3], [1.69, 2.82, 14.3], [4.39, 2.82, 16.33], [1.01, 0.1, 16.33], [4.09, 0.41, 16.53], [1.31, 3.12, 16.53], [2.91, 4.49, 18.0], [2.49, 1.77, 18.0], [4.05, 2.95, 18.24], [1.35, 0.23, 18.24], [5.19, 1.34, 18.53], [0.21, 4.06, 18.53], [1.33, 2.74, 20.12], [4.08, 16.29, 20.13], [1.74, 0.21, 20.17], [3.63, 3.06, 20.13], [0.24, 4.06, 21.73], [5.2, 1.33, 21.67], [1.34, 0.27, 22.03], [4.05, 3.01, 22.09], [2.47, 1.76, 22.26], [2.92, 4.52, 22.42], [1.26, 2.96, 23.84], [4.1, 0.45, 23.58], [0.88, 0.29, 24.07], [4.42, 2.72, 23.81], [1.7, 8.22, 6.67], [3.7, 5.5, 6.67], [1.46, 5.89, 6.88], [3.95, 8.62, 6.88], [0.25, 9.96, 8.29], [5.15, 7.24, 8.29], [1.35, 8.41, 8.52], [4.05, 5.7, 8.53], [2.46, 6.73, 8.83], [2.95, 9.45, 8.83], [4.04, 8.17, 10.49], [1.36, 5.44, 10.49], [4.43, 5.73, 10.47], [0.97, 8.44, 10.47], [2.91, 9.5, 12.1], [2.49, 6.78, 12.1], [4.05, 5.66, 12.39], [1.35, 8.38, 12.39], [5.19, 7.2, 12.63], [0.21, 9.92, 12.63], [4.01, 8.56, 14.1], [1.39, 5.84, 14.1], [3.71, 5.54, 14.3], [1.69, 8.26, 14.3], [4.39, 8.26, 16.33], [1.01, 5.54, 16.33], [4.09, 5.84, 16.53], [1.31, 8.56, 16.53], [2.91, 9.92, 18.0], [2.49, 7.2, 18.0], [4.05, 8.38, 18.24], [1.35, 5.66, 18.24], [5.19, 6.78, 18.53], [0.21, 9.5, 18.53], [1.32, 8.13, 20.13], [4.06, 5.47, 20.17], [1.72, 5.75, 20.21], [3.66, 8.37, 20.17], [0.2, 9.49, 21.67], [5.23, 6.81, 21.91], [1.34, 5.59, 22.15], [4.06, 8.42, 22.03], [2.55, 7.16, 22.43], [2.93, 9.91, 22.26], [1.3, 8.6, 23.58], [4.06, 6.07, 23.86], [0.8, 5.33, 24.09], [4.52, 8.45, 24.07], [1.7, 13.66, 6.67], [3.7, 10.94, 6.67], [1.46, 11.33, 6.88], [3.95, 14.05, 6.88], [0.25, 15.39, 8.29], [5.15, 12.67, 8.29], [1.35, 13.85, 8.52], [4.05, 11.13, 8.53], [2.46, 12.17, 8.83], [2.95, 14.88, 8.83], [4.04, 13.6, 10.49], [1.36, 10.88, 10.49], [4.43, 11.16, 10.47], [0.97, 13.88, 10.47], [2.91, 14.93, 12.1], [2.49, 12.21, 12.1], [4.05, 11.1, 12.39], [1.35, 13.82, 12.39], [5.19, 12.64, 12.63], [0.21, 15.36, 12.63], [4.01, 14.0, 14.1], [1.39, 11.28, 14.1], [3.71, 10.97, 14.3], [1.69, 13.69, 14.3], [4.39, 13.69, 16.33], [1.01, 10.97, 16.33], [4.09, 11.28, 16.53], [1.31, 14.0, 16.53], [2.91, 15.36, 18.0], [2.49, 12.64, 18.0], [4.05, 13.82, 18.24], [1.35, 11.1, 18.24], [5.19, 12.21, 18.53], [0.21, 14.93, 18.53], [1.34, 13.62, 20.18], [4.07, 10.89, 20.12], [1.76, 11.22, 20.13], [3.68, 13.9, 20.21], [0.17, 14.96, 21.91], [5.15, 12.21, 21.73], [1.35, 11.16, 22.09], [4.06, 13.75, 22.15], [2.47, 12.68, 22.41], [2.84, 15.31, 22.43], [1.33, 14.23, 23.87], [4.14, 11.11, 23.83], [0.98, 10.87, 23.81], [4.59, 13.48, 24.09], [2.7, 14.99, 38.13], [3.95, 12.95, 37.21], [1.44, 12.95, 37.21], [5.4, 14.99, 36.77], [5.39, 12.95, 35.14], [2.7, 12.94, 35.04], [0.0, 14.99, 33.63], [1.35, 12.95, 32.85], [4.05, 12.95, 32.85], [2.7, 14.99, 32.11], [2.64, 12.96, 30.58], [5.34, 12.95, 30.62], [2.69, 14.98, 29.01], [4.02, 12.95, 28.37], [1.16, 12.93, 28.38], [5.4, 14.99, 27.41], [5.02, 13.05, 25.94], [2.47, 12.52, 26.29], [2.7, 2.76, 38.13], [3.95, 0.72, 37.21], [1.44, 0.72, 37.21], [5.4, 2.76, 36.77], [5.39, 0.72, 35.14], [2.7, 0.71, 35.04], [0.0, 2.76, 33.63], [1.35, 0.72, 32.85], [4.05, 0.72, 32.85], [2.7, 2.76, 32.11], [2.76, 0.71, 30.59], [0.05, 0.71, 30.63], [2.78, 2.76, 29.09], [4.23, 0.73, 28.41], [1.37, 0.73, 28.4], [0.14, 2.75, 27.31], [0.42, 0.61, 25.93], [2.9, 1.09, 26.33], [2.7, 6.83, 38.13], [3.95, 4.8, 37.21], [1.44, 4.79, 37.21], [5.4, 6.83, 36.77], [5.39, 4.8, 35.14], [2.7, 4.79, 35.04], [0.0, 6.83, 33.63], [1.35, 4.8, 32.85], [4.05, 4.8, 32.85], [2.7, 6.83, 32.11], [2.76, 4.81, 30.58], [0.06, 4.79, 30.62], [2.7, 6.83, 29.01], [4.23, 4.78, 28.38], [1.38, 4.79, 28.37], [5.4, 6.84, 27.41], [0.37, 4.9, 25.94], [2.92, 4.37, 26.29], [2.7, 10.91, 38.13], [3.95, 8.87, 37.21], [1.44, 8.87, 37.21], [5.4, 10.91, 36.77], [5.39, 8.87, 35.14], [2.7, 8.87, 35.04], [0.0, 10.91, 33.63], [1.35, 8.87, 32.85], [4.05, 8.87, 32.85], [2.7, 10.91, 32.11], [2.63, 8.86, 30.59], [5.34, 8.86, 30.64], [2.61, 10.91, 29.09], [4.02, 8.88, 28.4], [1.16, 8.89, 28.4], [5.25, 10.9, 27.31], [4.97, 8.77, 25.93], [2.49, 9.25, 26.33]], "relaxed_positions_A": [[1.7, 2.78, 6.67], [3.7, 0.07, 6.67], [1.46, 0.46, 6.88], [3.95, 3.18, 6.88], [0.25, 4.52, 8.29], [5.15, 1.8, 8.29], [1.35, 2.98, 8.52], [4.05, 0.26, 8.53], [2.46, 1.29, 8.83], [2.95, 4.01, 8.83], [4.04, 2.73, 10.49], [1.36, 0.01, 10.49], [4.43, 0.29, 10.47], [0.97, 3.01, 10.47], [2.91, 4.06, 12.1], [2.49, 1.34, 12.1], [4.05, 0.23, 12.39], [1.35, 2.95, 12.39], [5.19, 1.77, 12.63], [0.21, 4.49, 12.63], [4.01, 3.12, 14.1], [1.39, 0.41, 14.1], [3.71, 0.1, 14.3], [1.69, 2.82, 14.3], [4.39, 2.82, 16.33], [1.01, 0.1, 16.33], [4.09, 0.41, 16.53], [1.31, 3.12, 16.53], [2.91, 4.49, 18.0], [2.49, 1.77, 18.0], [4.05, 2.95, 18.24], [1.35, 0.23, 18.24], [5.19, 1.34, 18.53], [0.21, 4.06, 18.53], [1.33, 2.73, 20.13], [4.07, 16.27, 20.14], [1.74, 0.22, 20.17], [3.63, 3.06, 20.12], [0.25, 4.04, 21.74], [5.18, 1.34, 21.67], [1.33, 0.28, 22.04], [4.04, 3.02, 22.09], [2.45, 1.79, 22.25], [2.95, 4.55, 22.39], [1.23, 2.97, 23.83], [4.09, 0.48, 23.58], [0.87, 0.32, 24.03], [4.37, 2.73, 23.83], [1.7, 8.22, 6.67], [3.7, 5.5, 6.67], [1.46, 5.89, 6.88], [3.95, 8.62, 6.88], [0.25, 9.96, 8.29], [5.15, 7.24, 8.29], [1.35, 8.41, 8.52], [4.05, 5.7, 8.53], [2.46, 6.73, 8.83], [2.95, 9.45, 8.83], [4.04, 8.17, 10.49], [1.36, 5.44, 10.49], [4.43, 5.73, 10.47], [0.97, 8.44, 10.47], [2.91, 9.5, 12.1], [2.49, 6.78, 12.1], [4.05, 5.66, 12.39], [1.35, 8.38, 12.39], [5.19, 7.2, 12.63], [0.21, 9.92, 12.63], [4.01, 8.56, 14.1], [1.39, 5.84, 14.1], [3.71, 5.54, 14.3], [1.69, 8.26, 14.3], [4.39, 8.26, 16.33], [1.01, 5.54, 16.33], [4.09, 5.84, 16.53], [1.31, 8.56, 16.53], [2.91, 9.92, 18.0], [2.49, 7.2, 18.0], [4.05, 8.38, 18.24], [1.35, 5.66, 18.24], [5.19, 6.78, 18.53], [0.21, 9.5, 18.53], [1.33, 8.12, 20.14], [4.06, 5.47, 20.18], [1.72, 5.74, 20.2], [3.66, 8.38, 20.17], [0.22, 9.49, 21.67], [5.23, 6.8, 21.89], [1.33, 5.6, 22.16], [4.07, 8.44, 22.04], [2.55, 7.18, 22.42], [2.95, 9.94, 22.25], [1.31, 8.63, 23.58], [4.08, 6.07, 23.82], [0.81, 5.33, 24.05], [4.53, 8.48, 24.03], [1.7, 13.66, 6.67], [3.7, 10.94, 6.67], [1.46, 11.33, 6.88], [3.95, 14.05, 6.88], [0.25, 15.39, 8.29], [5.15, 12.67, 8.29], [1.35, 13.85, 8.52], [4.05, 11.13, 8.53], [2.46, 12.17, 8.83], [2.95, 14.88, 8.83], [4.04, 13.6, 10.49], [1.36, 10.88, 10.49], [4.43, 11.16, 10.47], [0.97, 13.88, 10.47], [2.91, 14.93, 12.1], [2.49, 12.21, 12.1], [4.05, 11.1, 12.39], [1.35, 13.82, 12.39], [5.19, 12.64, 12.63], [0.21, 15.36, 12.63], [4.01, 14.0, 14.1], [1.39, 11.28, 14.1], [3.71, 10.97, 14.3], [1.69, 13.69, 14.3], [4.39, 13.69, 16.33], [1.01, 10.97, 16.33], [4.09, 11.28, 16.53], [1.31, 14.0, 16.53], [2.91, 15.36, 18.0], [2.49, 12.64, 18.0], [4.05, 13.82, 18.24], [1.35, 11.1, 18.24], [5.19, 12.21, 18.53], [0.21, 14.93, 18.53], [1.34, 13.63, 20.18], [4.07, 10.88, 20.13], [1.77, 11.21, 20.12], [3.68, 13.89, 20.2], [0.16, 14.96, 21.89], [5.15, 12.19, 21.74], [1.35, 11.17, 22.09], [4.07, 13.76, 22.16], [2.45, 12.71, 22.39], [2.85, 15.33, 22.42], [1.32, 14.22, 23.82], [4.17, 11.12, 23.83], [1.03, 10.88, 23.83], [4.59, 13.48, 24.05], [2.7, 14.97, 38.19], [3.95, 12.93, 37.27], [1.44, 12.93, 37.27], [5.4, 14.97, 36.83], [5.39, 12.93, 35.2], [2.7, 12.92, 35.1], [0.0, 14.97, 33.68], [1.35, 12.93, 32.91], [4.05, 12.93, 32.91], [2.7, 14.97, 32.17], [2.65, 12.93, 30.64], [5.35, 12.92, 30.7], [2.7, 14.96, 29.1], [4.03, 12.92, 28.45], [1.16, 12.91, 28.48], [5.41, 14.98, 27.48], [4.98, 13.06, 25.96], [2.48, 12.81, 26.38], [2.7, 2.74, 38.19], [3.95, 0.7, 37.27], [1.44, 0.7, 37.27], [5.4, 2.74, 36.83], [5.39, 0.7, 35.2], [2.7, 0.69, 35.1], [0.0, 2.74, 33.68], [1.35, 0.7, 32.91], [4.05, 0.7, 32.91], [2.7, 2.74, 32.17], [2.75, 0.7, 30.64], [0.06, 0.71, 30.71], [2.79, 2.74, 29.1], [4.25, 0.73, 28.5], [1.38, 0.71, 28.47], [0.15, 2.74, 27.3], [0.47, 0.59, 25.96], [2.93, 0.72, 26.42], [2.7, 6.81, 38.19], [3.95, 4.78, 37.27], [1.44, 4.77, 37.27], [5.4, 6.81, 36.83], [5.39, 4.78, 35.2], [2.7, 4.77, 35.1], [0.0, 6.82, 33.68], [1.35, 4.78, 32.91], [4.05, 4.78, 32.91], [2.7, 6.81, 32.17], [2.75, 4.77, 30.64], [0.05, 4.76, 30.7], [2.69, 6.81, 29.1], [4.24, 4.75, 28.47], [1.37, 4.77, 28.45], [5.38, 6.82, 27.48], [0.41, 4.91, 25.96], [2.92, 4.66, 26.38], [2.7, 10.89, 38.19], [3.95, 8.85, 37.27], [1.44, 8.85, 37.27], [5.4, 10.89, 36.83], [5.39, 8.85, 35.2], [2.7, 8.85, 35.1], [0.0, 10.89, 33.68], [1.35, 8.85, 32.91], [4.05, 8.85, 32.91], [2.7, 10.89, 32.17], [2.64, 8.85, 30.64], [5.34, 8.87, 30.71], [2.61, 10.89, 29.1], [4.02, 8.86, 28.47], [1.15, 8.88, 28.5], [5.25, 10.89, 27.3], [4.93, 8.75, 25.96], [2.47, 8.88, 26.42]], "largest_force_eV_per_A": 0.044}, "run_times": ["structure search with the learned potential PET-MAD and D3 (216 atoms): 383 s on 16 vCPUs (AMD EPYC).", "r²SCAN+rVV10 potentials and edges of a bulk crystal in our DFT code (24 atoms): 9 s on 16 vCPUs (AMD EPYC).", "HSE06 band edges of a bulk crystal in our DFT code (24 atoms): 19 s on 60 vCPUs (AMD EPYC).", "r²SCAN+rVV10 relaxation of a slab in our DFT code, 5 runs (72 to 216 atoms): 110 to 2,414 s each on 16 vCPUs (Intel Xeon).", "r²SCAN+rVV10 single point of a slab in our DFT code, 2 runs (216 atoms): 393 to 428 s each on 60 vCPUs (Intel Xeon).", "r²SCAN+rVV10 single point of a slab in our DFT code, 3 runs (72 to 144 atoms): 98 to 205 s each on 16 vCPUs (Intel Xeon)."]}